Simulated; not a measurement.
{"formula": "EuMnOTe2", "space_group": "C2/m", "property": "band gap", "method": {"name": "HSE06, without phonons or spin–orbit coupling", "program": "dft", "known_error": "In our tests HSE06 gave no result for about one crystal in 500."}, "notes": ["The remaining notes are on the crystal's structure and ground state.", "r²SCAN puts Eu's filled 4f levels too high, which narrows the gap of a compound of divalent Eu or closes it, and its volume can be 5% too small.", "r²SCAN can give a metal moments that are too large, or that the real one lacks, and can choose the wrong order."], "caution": "The crystal's structure or ground state is in some doubt; see the notes after the results.", "structure": {"cell": {"a": 11.996, "b": 4.043, "c": 9.266, "beta": 91.83}, "sites": [["Eu", "4i", 0.2186, 0, 0.3403], ["Mn", "2a", 0, 0, 0], ["Mn", "2d", 0, 0.5, 0.5], ["O", "4i", 0.3445, 0, 0.5475], ["Te", "4i", 0.0553, 0, 0.707], ["Te", "4i", 0.3543, 0, 0.9569]], "relaxed_in": "r²SCAN", "starting_structure": "a guess, made by putting other elements into another crystal's structure, and relaxing or resizing it with learned potentials"}, "values": {"band_gap_eV": null}, "ground_state": {"method": "r²SCAN", "program": "dft", "energy_above_hull_meV_per_atom": 11, "band_gap_eV": 0.0, "band_gap_with_spin_orbit_eV": 0.0, "magnetic_order": "ferromagnetic"}, "notes_on_the_results": {"notes": ["HSE06 gave no result. The run of HSE06 didn't finish.", "The remaining notes are on the crystal's structure and ground state.", "Spin–orbit coupling takes the ground state's density of states at the Fermi level from 0.87 to 1.09 per eV per atom. So large a change may come from a sharp peak, and is then unreliable."]}, "run_times": {"this_property": ["HSE06 single point with band energies, unfinished (10 atoms, 96 k-points, bands at 8 k-points, spin-polarised): 5.0 h on 16 vCPUs (Intel Xeon).", "HSE06 single point with band energies, unfinished (10 atoms, 96 k-points, bands at 8 k-points, spin-polarised): 10 h on 32 vCPUs (Intel Xeon).", "PBEsol+U single point (10 atoms, 12 k-points, spin-polarised): 16 s on 4 vCPUs (Intel Xeon).", "PBEsol+U search for the lowest filling of the orbitals (10 atoms, 12 k-points, spin-polarised, light settings): 21 s on 4 vCPUs (Intel Xeon).", "PBEsol+U single point (10 atoms, 12 k-points, spin-polarised): 9 s on 4 vCPUs (Intel Xeon).", "Together these used 400 vCPU-hours."]}}